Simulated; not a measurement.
{"reaction": "Mo(acac)3 + OH → Mo(CH3C(O)CHC(CH2)O)(acac)2 + H2O", "what": "Abstraction in the gas: OH takes H from C.", "abbreviations": {"acac": "acetylacetonate, C5H7O2"}, "about": "One reaction of two uncharged molecules in the gas. The first is a precursor for atomic layer or chemical vapour deposition, a fragment of one or the product of its earlier exchanges, and the other a co-reactant, etchant, by-product or radical that it may meet. Such reactions run where doses overlap, and are only analogues of those on a surface. The reaction was listed by rule, so the same pair may react faster in another way, and its molecules may never have been made. Each is taken as a monomer, though some, such as BH3 and many of Al's, dimerise. Formulas show which atoms are joined, and no multiple bonds.", "method": {"program": "PySCF 2.15.1, in Gaussian basis sets with density fitting. Elements beyond Kr have scalar-relativistic core potentials, and lighter ones no relativity.", "search": "The learned potential OrbMol-v2 searched each molecule's shapes, conformers and spins. It sought the path from random guesses with the bonds half made, and by drawing the free molecules together, and followed each saddle down on both sides. Isomers of one complex are taken to interconvert freely.", "structures": "The lowest few forms of each molecule and the lowest path's saddles were relaxed in ωB97X-D3(BJ), in def2-TZVP with def2-SVP on C and H. So were that path's intermediates, and the reactants' complex and the deepest one where the potential binds them by over 34 kJ/mol, in one whole spin. That functional also gave the harmonic vibrations (by finite differences), the dipoles, the Mayer bond orders and the Hirshfeld charges, whose free atoms are spherical, spin-restricted Hartree–Fock ones.", "energies": "Single points on those structures in def2-TZVPD, with no counterpoise correction. ωB97M-V is the main method, and each molecule has the spin that is lowest in it. Open shells are unrestricted, and so is a singlet saddle, pair's complex or molecule with a partly filled d shell, where ωB97X-D3(BJ) finds that lower. Those states were tested for stability only in that functional, from which the others start. The d⁰ molecules of Cr, Ru and Os were tested too, unless a doubt says otherwise, but are taken as open shells only where all four functionals prefer that by 8 kJ/mol or more, since exact exchange favours it. Other singlet molecules are restricted and untested. r²SCAN has no exact exchange, and usually puts barriers too low. Spin–orbit coupling is left out, but for the levels of free O, OH and halogen atoms, which are from separate first-order PBE0 runs in our DFT code.", "thermal_terms": "Ideal gases at 1 bar, of rigid rotors with unscaled harmonic vibrations, each in one conformer. The entropy of modes under about 100 cm⁻¹ is damped by Grimme's formula. All the methods share these terms.", "rates": "Transition-state theory from the free reactants over each saddle, with Eckart's tunnelling. That is in series with their meeting, as hard spheres 5 Å across, and with the products' parting, by detailed balance with such a meeting (or for a single product, with its falling apart at kT/h). They're forward rates, in the limit of high pressure, with any complex in a steady state. An error of 10 kJ/mol changes one eightfold at 300 °C. The shared entropies' error can be tenfold too, and isn't in the spread."}, "known_errors": ["Against measurements on small molecules, ωB97M-V missed three of our five marks. Its reaction enthalpies are off by 7 kJ/mol on average (8%) in 27 cases with no transition metal, which passed, and by 20 (24%) in 14 with one, which missed. Its 16 rates of abstraction are off threefold on average, which passed. Its 12 other rates are off twentyfold, and their changes between like cases by 106%, which missed. The worst are its only two of transition metals: Ti(NMe2)4 with NH3 is ten million times too slow, for no known reason, and Fe(CO)4 with H2, which changes spin, 20,000 times too fast. Its 20 activation energies are off by 7 kJ/mol (42%), which missed. In that order CCSD(T), which lacks that Ti case, is off by 6%, 16%, elevenfold, eightfold and 21%. Four more cases have no calculated rate. Nearly all the rates are of silanes and germanes, and none is of Mo, W, Ru, Rh or Ir, nor of an exchange between centres, a silylation, an addition to an oxo or a transfer of O.", "In 47 random cases with a rate, most of them small, a separate search from other random starts gave one over ten times higher in 1 (2%), by 300,000 times, and over ten times lower in 2.", "DFT refines only the potential's lowest saddle for a stage, unless that fails. "], "molecules": {"Mo(acac)3": {"spin": "quartet", "reacting_bonds": ["C–H 1.10 Å, order 0.95"], "charges_e": ["Mo +0.62", "C -0.11"], "dipole_D": 0.01, "symmetry_number": 6}, "OH": {"spin": "doublet", "dipole_D": 1.75, "symmetry_number": 1}, "Mo(CH3C(O)CHC(CH2)O)(acac)2": {"spin": "triplet", "other_spins_over_it_kJ_mol": {"singlet, as one determinant that mixes spins (⟨S²⟩ is 1.00 in ωB97M-V), so the pure spin's gap can be twice this": {"ωB97M-V": 35.5, "PW6B95-D3(BJ)": 31.8, "PBE0-D3(BJ)": 33.4, "r²SCAN-D4": 34.6}}, "charges_e": ["Mo +0.78"], "dipole_D": 4.3, "symmetry_number": 1}, "H2O": {"spin": "singlet", "reacting_bonds": ["O–H 0.96 Å, order 1.00"], "dipole_D": 2.05, "symmetry_number": 2}}, "reaction_enthalpy_at_298_K_kJ_mol": {"ωB97M-V": -127.4, "PW6B95-D3(BJ)": -138.2, "PBE0-D3(BJ)": -126.4, "r²SCAN-D4": -139.3, "range": "12.9 kJ/mol, 10% of their mean size", "signs": "agree"}, "of_which_zero_point_kJ_mol": 4.1, "reaction_entropy_at_298_K_J_mol_K": -12.7, "ωB97M-V_reaction_free_energy_at_1_bar_kJ_mol": {"100 °C": -123.2, "200 °C": -122.8, "300 °C": -122.6, "400 °C": -122.4}, "paths": [{"whole_spin": "triplet", "tries": 336, "path": "The lowest found. A lower one may exist.", "stages": [{"saddle_between": "the reactants' complex and the products' complex, by descents on the potential, whose saddle is like this one", "imaginary_mode_cm-1": "1390i", "enthalpy_over_the_free_reactants_at_298_K_kJ_mol": {"ωB97M-V": -97.5, "PW6B95-D3(BJ)": -104.7, "PBE0-D3(BJ)": -99.0, "r²SCAN-D4": -128.8, "range": "31.3 kJ/mol, 29% of their mean size", "signs": "agree"}, "of_which_zero_point_kJ_mol": 5.9, "entropy_at_298_K_J_mol_K": -191.7, "parting": ["C–H 1.44 Å, order 0.49"], "forming": ["O–H 1.23 Å, order 0.44"], "other_bonds_between_the_two": ["Mo–O 2.10 Å, order 0.68"], "charge_on_the_first_reactants_atoms_e": 0.13, "spin_on_them": 1.95, "structure_Å": "Mo 0.00 0.00 0.00; C -3.30 2.64 -1.15; H -3.26 2.34 -2.20; H -3.49 3.72 -1.08; H -4.12 2.09 -0.67; C -2.00 2.25 -0.48; O -1.76 1.01 -0.49; C -1.19 3.23 0.10; H -1.52 4.27 0.06; C -0.02 2.95 0.82; C 0.72 4.05 1.53; H 1.76 4.06 1.19; H 0.27 5.04 1.37; H 0.73 3.83 2.61; O 0.49 1.79 0.96; C -1.42 -2.84 1.90; H -2.39 -2.44 2.21; H -0.66 -1.64 2.18; H -1.09 -3.78 2.34; C -1.02 -2.54 0.58; O -1.45 -1.41 0.07; C -0.01 -3.26 -0.16; H 0.20 -4.30 0.09; C 0.64 -2.65 -1.21; C 1.54 -3.41 -2.14; H 2.54 -2.96 -2.14; H 1.61 -4.47 -1.88; H 1.14 -3.32 -3.17; O 0.56 -1.37 -1.46; C 4.30 -0.62 0.42; H 4.41 -0.22 1.44; H 4.24 -1.72 0.50; H 5.17 -0.34 -0.19; C 3.00 -0.11 -0.16; O 1.96 -0.41 0.52; C 3.02 0.62 -1.36; H 3.99 0.78 -1.83; C 1.90 1.20 -1.99; C 2.09 1.99 -3.26; H 3.15 2.12 -3.52; H 1.57 1.46 -4.07; H 1.60 2.97 -3.15; O 0.70 1.14 -1.58; O -0.23 -0.49 2.03; H 0.61 -0.38 2.49"}], "lowest_complexes_found": [{"what": "the reactants' complex", "enthalpy_over_the_free_reactants_at_298_K_kJ_mol": {"ωB97M-V": -211.3, "PW6B95-D3(BJ)": -213.5, "PBE0-D3(BJ)": -198.0, "r²SCAN-D4": -218.5, "range": "20.5 kJ/mol, 10% of their mean size", "signs": "agree"}, "entropy_at_298_K_J_mol_K": -149.9, "parting": ["C–H 1.10 Å, order 0.95"], "forming": ["O–H 4.01 Å, order 0.00"], "other_bonds_between_the_two": ["Mo–O 1.90 Å, order 1.15"], "charge_on_the_first_reactants_atoms_e": 0.23, "spin_on_them": 1.95}]}], "rates": {"°C": [100, 200, 300, 400], "log10_rate_constant_cm3_per_molecule_and_s": {"ωB97M-V": [-9.3, -9.2, -9.2, -9.2], "PW6B95-D3(BJ)": [-9.3, -9.2, -9.2, -9.1], "PBE0-D3(BJ)": [-9.3, -9.2, -9.2, -9.2], "r²SCAN-D4": [-9.3, -9.2, -9.2, -9.1], "range": [0.0, 0.0, 0.0, 0.1]}, "ωB97M-V_log10_chance_per_collision": [0.0, 0.0, 0.0, 0.0], "ωB97M-V_limited_at_300_°C_by": "the reactants' meeting, so this is only a ceiling, and the need to line up can make the real rate far lower", "ωB97M-V_tunnelling_factor_at_the_highest_saddle": [1.0, 1.0, 1.0, 1.0]}, "doubts": ["Some of these results are doubtful; see the notes after them."], "notes_on_the_results": {"doubts": ["Its highest saddle lies below the free reactants in electronic energy, where transition-state theory overstates the rate. No barrier was sought on the way into the complex before it."]}, "run_times": ["search over shapes, conformers and spins, with the learned potential OrbMol-v2, 2 runs (42 to 43 atoms): 187 to 224 s each on 16 vCPUs (Intel Xeon).", "ωB97X-D3(BJ) relaxations and vibrations, and single points in four functionals, in PySCF, 2 runs (42 to 43 atoms): 48,192 to 56,734 s each on 32 vCPUs (AMD EPYC).", "search over shapes, conformers and spins, with the learned potential OrbMol-v2, 2 runs (2 to 3 atoms): 9 to 13 s each on 4 vCPUs (Intel Xeon).", "ωB97X-D3(BJ) relaxations and vibrations, and single points in four functionals, in PySCF, 2 runs (2 to 3 atoms): 7 to 18 s each on 4 vCPUs (AMD EPYC).", "search for a reaction's path, with the learned potential OrbMol-v2 (45 atoms): 3,113 s on 16 vCPUs (AMD EPYC).", "ωB97X-D3(BJ) saddle search and vibrations, and single points in four functionals, in PySCF (45 atoms): 17,402 s on 32 vCPUs (AMD EPYC).", "ωB97X-D3(BJ) relaxation of a complex, its vibrations, and single points in four functionals, in PySCF (45 atoms): 45,428 s on 32 vCPUs (AMD EPYC).", "search for a reaction's path, with the learned potential OrbMol-v2 (45 atoms): 5,262 s on 32 vCPUs (AMD EPYC)."]}